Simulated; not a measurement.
{"material": "amorphous Sb₂₃Si₆Se₇₁", "family": "chalcogenide glasses", "design": {"Ge": 0, "As": 0, "Sb": 23, "Si": 6, "Ga": 0, "chalcogens": {"Se": 100}}, "nominal_atomic_percent": {"Sb": 23, "Si": 6, "Se": 71.0}, "method": "One small cell of this glass. Two learned potentials were used, both NEPs fitted to r²SCAN-D3. The second is the first, fitted further with 1,739 structures of Sb with S, Se or Te. The second quenched this cell from the melt, at the density of its own larger glasses. The first's quench, which is also among the runs, only gave the glass's own record its density. r²SCAN-D3 in the DFT code relaxed the atoms without spin, with the volume held, and HSE06 was run on the result. A gap lies between a cell's highest filled and lowest empty levels at Γ. The gap without tail states leaves about four orbitals per hundred atoms out of each band. The formation energy is from the elements' crystals, with no correction. The quench is many orders of magnitude faster than any real melt's, and the glass has no hydrogen or pores, so a deposited film may be denser or lighter. This composition may crystallise or unmix when it is really melted. The potentials' structures are approximate, which can leave the gaps a little too narrow, and the second's haven't been compared with measurements. No glass with Sb and without Ge was compared with measurements.", "check_against_measurements": "None of these values has been checked against measurements.", "atoms_in_the_cell": {"Sb": 18, "Se": 56, "Si": 5}, "shows_crystalline_order": false, "formation_energy_ev_per_atom": -0.164, "r2scan_gap_ev": null, "r2scan_gap_without_tail_states_ev": 1.759, "hse06_gap_ev": null, "hse06_gap_without_tail_states_ev": 2.266, "relaxation": {"converged": true, "largest_force_left_ev_per_angstrom": 0.035}, "structure_from_the_learned_potential": {"cubic_cell_side_angstrom": 13.465, "positions_angstrom": {"Sb": [[2.908, 11.063, 3.079], [7.306, 1.296, 4.174], [11.766, 4.251, 4.527], [9.643, 11.522, 13.283], [3.888, 1.64, 5.398], [6.314, 9.681, 3.331], [10.622, 7.464, 7.913], [4.771, 5.399, 2.547], [4.223, 13.23, 8.486], [8.112, 10.215, 9.852], [8.52, 3.399, 8.785], [12.484, 1.958, 11.642], [0.906, 6.07, 8.12], [6.854, 2.801, 0.364], [3.481, 9.063, 6.565], [6.761, 6.801, 8.785], [6.198, 12.505, 12.204], [2.914, 2.906, 12.265]], "Se": [[6.161, 4.35, 9.24], [8.473, 6.368, 6.867], [5.211, 10.125, 9.132], [0.009, 8.852, 1.283], [3.855, 9.409, 10.903], [11.368, 8.482, 11.709], [11.608, 1.857, 8.239], [5.124, 1.749, 11.475], [12.963, 1.242, 6.401], [12.828, 0.376, 0.219], [13.059, 11.176, 5.786], [6.089, 2.999, 5.689], [9.928, 5.712, 0.466], [2.659, 5.769, 1.066], [5.602, 8.169, 5.311], [13.126, 5.665, 2.862], [0.104, 8.86, 12.39], [8.256, 3.175, 2.636], [8.886, 12.252, 2.264], [3.383, 4.977, 10.698], [2.851, 11.393, 11.653], [11.69, 5.252, 8.542], [4.748, 2.88, 1.905], [11.39, 2.223, 2.922], [3.24, 2.102, 7.844], [1.008, 11.736, 10.245], [10.869, 13.143, 8.774], [1.568, 2.309, 2.397], [5.945, 12.874, 1.37], [1.304, 6.062, 10.722], [9.182, 3.423, 11.359], [10.812, 11.174, 5.12], [6.376, 5.286, 13.061], [7.393, 1.006, 8.921], [4.249, 9.22, 1.831], [0.696, 11.042, 1.681], [9.234, 7.865, 1.066], [7.719, 7.506, 2.829], [1.866, 12.057, 8.115], [8.578, 0.101, 12.142], [4.837, 12.724, 5.996], [8.1, 11.239, 7.308], [10.79, 10.436, 10.422], [11.573, 7.667, 5.447], [0.336, 8.634, 8.275], [1.666, 8.312, 4.743], [3.589, 6.734, 7.631], [12.985, 3.958, 13.243], [3.024, 4.924, 4.503], [3.608, 13.145, 1.593], [11.118, 12.195, 3.066], [9.416, 1.096, 5.73], [7.474, 10.119, 12.772], [1.348, 1.804, 10.528], [0.394, 3.315, 5.781], [8.655, 7.139, 10.671]], "Si": [[1.634, 4.558, 2.727], [8.884, 13.348, 7.613], [13.376, 8.911, 6.042], [13.034, 2.332, 1.364], [8.455, 5.432, 12.177]]}}, "structure_relaxed_by_dft": {"cubic_cell_side_angstrom": 13.465, "positions_angstrom": {"Sb": [[3.053, 10.992, 3.029], [7.583, 1.411, 4.099], [11.643, 4.722, 4.773], [9.56, 11.141, 13.285], [4.214, 2.025, 5.144], [6.605, 9.393, 2.94], [10.355, 7.431, 8.492], [4.696, 5.45, 2.383], [3.881, 0.258, 8.293], [7.875, 10.494, 10.121], [8.354, 3.51, 8.633], [12.645, 2.004, 11.31], [0.674, 6.021, 8.455], [6.757, 2.658, 13.365], [3.658, 9.007, 6.459], [6.347, 6.87, 8.9], [5.55, 11.338, 13.172], [2.945, 3.071, 12.32]], "Se": [[6.021, 4.328, 9.243], [8.254, 6.616, 7.106], [5.381, 10.638, 9.112], [13.418, 9.06, 1.73], [3.732, 9.731, 10.576], [11.582, 8.423, 12.013], [11.922, 1.794, 8.157], [5.043, 1.703, 11.65], [13.005, 1.477, 6.02], [12.636, 0.391, 13.419], [12.025, 10.726, 6.131], [6.512, 3.295, 5.524], [10.272, 5.614, 0.392], [2.46, 5.732, 1.013], [5.34, 7.97, 4.727], [13.007, 5.82, 2.867], [0.28, 8.458, 12.963], [9.017, 3.163, 2.676], [9.152, 12.816, 2.016], [3.538, 5.292, 10.974], [2.556, 11.659, 11.254], [11.675, 5.302, 9.125], [5.028, 2.908, 1.871], [11.259, 2.367, 2.96], [3.167, 2.623, 7.408], [0.757, 11.84, 9.76], [11.009, 13.168, 8.654], [1.134, 2.34, 2.481], [5.962, 12.844, 1.814], [1.356, 6.13, 10.96], [9.232, 3.308, 11.215], [11.002, 10.146, 4.041], [6.605, 5.241, 12.97], [7.37, 1.075, 8.789], [4.351, 9.43, 1.305], [0.847, 11.232, 1.744], [9.669, 7.638, 1.413], [7.982, 7.193, 3.028], [1.828, 12.213, 7.681], [8.103, 12.646, 11.647], [4.834, 13.023, 5.982], [8.258, 11.199, 7.612], [11.086, 10.505, 10.994], [11.481, 7.294, 5.813], [0.309, 8.617, 8.492], [1.538, 8.342, 4.937], [3.963, 6.709, 7.544], [12.877, 3.964, 13.036], [3.038, 4.894, 4.381], [3.643, 13.257, 1.835], [11.269, 12.064, 2.71], [9.588, 0.632, 5.597], [7.385, 9.5, 13.369], [1.586, 2.029, 10.374], [0.255, 3.677, 5.998], [8.751, 7.203, 10.846]], "Si": [[1.472, 4.631, 2.734], [8.923, 13.379, 7.636], [13.225, 8.759, 6.286], [12.739, 2.328, 1.122], [8.739, 5.35, 12.117]]}}, "notes_on_the_results": {"why_null": "Values of r2scan_gap_ev and hse06_gap_ev that aren't known to be sound are left out."}, "run_times": ["the first learned potential's quench at 0.5 K/ps in LAMMPS, 4 melts to a run, 4 runs (400 atoms): 6,261 to 7,313 s each on 4 vCPUs (AMD EPYC).", "the second learned potential's quench at 0.5 K/ps in LAMMPS, 16 melts to a run: 4,612 s on 16 vCPUs (Intel Xeon).", "the second learned potential's quench of small cells in LAMMPS, 6 cells to a run: 125 s on 8 vCPUs (AMD EPYC).", "r²SCAN-D3 relaxation of the atoms in the DFT code, 6 cells to a run: 480 s on 16 vCPUs (Intel Xeon).", "HSE06 single point, 6 cells to a run: 160 s on 16 vCPUs (Intel Xeon).", "r²SCAN-D3 single point, 6 cells to a run: 150 s on 16 vCPUs (Intel Xeon)."]}